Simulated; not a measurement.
{"capacitor": "A film of polar (Pca2₁) Hf₀.₅Zr₀.₅O₂ (111), 6 cation planes thick, at the polar bulk's lattice, between Ru(0001) electrodes, polarised upwards, with one O vacancy just above cation plane 5 (by its place in the cubic fluorite), on a site that is fourfold in the bulk", "model": "It's a periodic stack at 0 K, which starts as one domain with abrupt, coherent interfaces, though the search may move their outermost anions. One slab of the electrode joins the film's top to the next image's bottom, which shorts the capacitor. The cell's area is 45.3 Å², each plane has 4 of the film's cations, and the electrodes are strained onto it. The alloy is one ordered arrangement, with the same composition in every layer, so its gap can differ from a random alloy's. Unless a change is named, the film starts stoichiometric, with each face ending in a whole plane of O, one for each outermost cation. Its polar axis is at about 55° to its normal. Polarisation is counted from the cubic fluorite's, with every O kept between its two planes of cations.", "method": "Plane-wave PAW DFT in VASP 6.6.1 at 520 eV, with 4 irreducible k-points, Gaussian smearing of 0.15 eV and no spin. For each face the learned potential PET-MAD proposed structures, from a basin-hopping search of the registry and the outermost atoms' places, at one orientation of the electrode. Where it found several low ones, they were ranked by three DFT steps each, in a film of 4 cation planes whose middle was held as in the bulk. The whole stack's atoms and its third cell vector were then relaxed in r²SCAN+rVV10, with PET-MAD proposing the steps. Every other method is a single point on that structure. In that relaxed stack PET-MAD tried 2 anions to take. After three DFT steps its best starts had 0.00 eV, 0.12 eV and 0.06 eV (from the unrelaxed site) over the one that was relaxed in r²SCAN+rVV10, as a neutral cell. The defect repeats every 45 Å² (2.2×10¹⁴ cm⁻²), with its nearest image 7.1 Å away. A defect can trade electrons with the electrodes, and a charged one is then a sheet of charge, which can cost more than a dilute one would. The O goes to O₂ at 0 K, with no zero-point energy or correction of the molecule's binding. Where atoms took each other's sites, the defect is given where it ended. The emptied site is carried with the cation planes beside it. The bands' shifts are those of the electrostatic potential at the cations. A barrier is the distance from the Fermi level to the film's band edge, extrapolated to its outermost cations along the straight line of the electrostatic potential at its middle's atoms, whose slope is the field. In a polar (001) fluorite that line is fitted with a tail from each face, which falls to 31% a plane, so its field is the one that the middle would have without the faces' distortions. r²SCAN+rVV10's edges are those of a crystal that repeats the film's middle, on a Γ-centred mesh and without spin–orbit coupling. A layer's offset is null where it lacks a fifth or more of the bulk's anions.", "known_errors": "These energies have no measured values to be checked against. Faces of nearly the same energy can have very different barriers, and the search can miss a lower one. Between HfO₂, Hf₀.₅Zr₀.₅O₂ and ZrO₂ on one electrode, beyond the usual shift between those films, 30% of the barriers differed by over 0.25 eV (14% of their mean), and the worst by 2.5 eV, which can reverse the change on switching. So such a difference may come from the face that was found, and not from the film or electrode.", "numerical_checks": "The relaxation took 5 DFT points, and left a largest force of 0.020 eV/Å. A single point with spin ended with no moment over 0.05 µB.", "the_film's_bulk": {"lattice": "stress-free", "atoms_in_its_cell": 12, "that_cell's_r²SCAN+rVV10_edges_A": [5.245, 5.035, 5.057], "angles_deg": [90.0, 90.0, 90.0], "gaps_eV": {"r²SCAN+rVV10": 4.59, "PBEsol": 4.03, "LDA": 3.97, "RPBE": 4.14, "TASK": 5.33, "HSE06": 5.75}, "the_polar_phase's_r²SCAN+rVV10_polarisation_across_the_film_uC_per_cm2": 31.9, "its_PBEsol_optical_permittivity": 5.31}, "the_electrodes": {"crystal": "hcp Ru", "face": "Ru(0001)", "r²SCAN+rVV10_bulk_a_b_c_A": [2.699, 2.699, 4.255], "principal_strains_to_fit_the_film_percent": [2.6, -0.1], "atomic_planes": 6, "atoms_in_its_first_plane": {"Ru": 7}}, "energy_to_make_it_eV": {"r²SCAN+rVV10": 6.13, "PBEsol": 5.63, "LDA": 6.12, "RPBE": 5.09, "the_methods_agree_in_sign": "yes", "PBEsol_on_a_finer_k-mesh": 5.63}, "without_the_defect": {"outcome": "It stays polar, with 109% of the bulk's polarisation across its middle.", "r²SCAN+rVV10_barriers_at_the_bottom_and_top_eV": {"for_electrons": [1.82, 2.02], "for_holes": [2.77, 2.56]}, "r²SCAN+rVV10_upward_field_MV_per_cm": 1.4}, "r²SCAN+rVV10_surroundings": {"the_emptied_site": {"height_above_the_bottom_cation_plane_A": 12.73, "its_nearest_atoms_before_A": "Zr 2.14; Zr 2.18; Hf 2.20; Hf 2.22; O 2.53; O 2.54; O 2.55; O 2.62", "and_after_A": "O 2.24; O 2.25; Hf 2.30; O 2.30; Zr 2.35; Zr 2.38; Hf 2.41; O 2.45"}, "electrons_that_the_electrode's_own_atoms_gain_at_the_bottom_and_top_by_Bader": [0.12, 0.43], "cation_planes_from_the_bottom": {"height_A": [0.0, 2.97, 5.92, 8.88, 11.81, 14.87], "cations'_offset_above_their_layer's_anions_A": [0.12, 0.15, 0.14, 0.16, 0.15, 0.46], "that_offset_in_the_bulk_A": [0.17, 0.17, 0.17, 0.17, 0.17, 0.17], "states_at_the_Fermi_level_per_eV_and_cation": [0.093, 0.0056, 0.00035, 0.00069, 0.0082, 0.16], "cations'_mean_Bader_charge_e": [2.56, 2.67, 2.67, 2.67, 2.64, 2.39], "that_offset_without_the_defect_A": [0.16, 0.19, 0.18, 0.18, 0.18, 0.23], "the_defect's_shift_of_the_bands_against_the_Fermi_level_eV": [-0.09, -0.26, -0.46, -0.7, -0.5, -0.13]}}, "r²SCAN+rVV10_structure": {"formula": "O47Hf12Zr12Ru42", "cell_A": [[-3.486, 6.227, 0.0], [-7.27, 0.0, 0.0], [1.669, 1.786, 30.765]], "only_these_atoms_are_printed": "those within 4.5 Å of the defect", "the_emptied_site_x_y_z_A": [-1.48, 1.47, 12.73], "atoms_x_y_z_A": "Hf -8.62 3.37 9.03; O -3.13 2.13 9.42; O -6.65 3.27 9.80; O -0.35 0.61 10.74; O -4.23 3.92 10.77; O -2.90 0.21 11.15; O -8.75 3.18 11.28; O -5.12 1.30 11.37; Hf -3.31 2.25 11.57; Zr -6.79 2.34 11.70; Zr -8.28 5.40 11.95; Hf -4.76 5.40 12.01; O -6.53 4.30 12.47; O -10.10 5.32 12.78; O -4.00 2.98 13.27; O -6.72 1.96 13.69; O -4.18 0.07 13.74; O -5.02 5.88 14.05; O -8.51 3.70 14.36; Zr -3.21 4.39 14.77; Hf -4.98 1.58 14.83; Hf -6.79 4.73 14.84; Zr -1.05 1.57 15.03; O -3.02 2.08 15.36; O -6.48 0.22 15.42"}, "notes_on_the_results": {"doubts": ["At one face or both, the electrode's atoms moved by a median of up to 0.4 Å against the film, so the energy includes its sliding or rearranging."]}, "run_times": ["r²SCAN+rVV10 relaxation of the film's bulk crystal in VASP (12 atoms): 830 s on 32 vCPUs (AMD EPYC).", "r²SCAN+rVV10, PBEsol, LDA, RPBE, TASK band edges of the film's bulk crystal in VASP (12 atoms): 117 s on 32 vCPUs (AMD EPYC).", "HSE06 band edges of the film's bulk crystal in VASP (12 atoms): 3,415 s on 32 vCPUs (AMD EPYC).", "r²SCAN+rVV10 Berry phases and PBEsol optical permittivity of the film's bulk crystal in VASP (12 atoms): 938 s on 32 vCPUs (AMD EPYC).", "r²SCAN+rVV10 relaxation of an electrode's bulk crystal in VASP (2 atoms): 217 s on 16 vCPUs (AMD EPYC).", "r²SCAN+rVV10 relaxation and single points of a molecule in VASP (2 atoms): 313 s on 16 vCPUs (AMD EPYC).", "search for an interface's structure with the learned potential PET-MAD, 2 runs (78 atoms): 348 to 415 s each on 32 vCPUs (AMD EPYC).", "first relaxation of a capacitor with the learned potential PET-MAD, 5 runs (90 to 114 atoms): 17 to 27 s each on 8 vCPUs (AMD EPYC, Intel Xeon).", "r²SCAN+rVV10 relaxation of a capacitor in VASP, with steps from PET-MAD, 9 runs (90 to 114 atoms): 1,007 to 3,698 s each on 32 vCPUs (AMD EPYC, Intel Xeon).", "search for a defect's site with the learned potential PET-MAD (114 atoms): 104 s on 32 vCPUs (Intel Xeon).", "r²SCAN+rVV10 single point of a capacitor in VASP, with Bader charges by critic2, 2 runs (113 to 114 atoms): 701 to 1,172 s each on 32 vCPUs (AMD EPYC, Intel Xeon).", "PBEsol, LDA, RPBE single points of a capacitor in VASP, 2 runs (113 to 114 atoms): 815 to 950 s each on 32 vCPUs (AMD EPYC).", "PBEsol single point of a capacitor in VASP, 2 runs (113 to 114 atoms): 1,044 to 1,480 s each on 32 vCPUs (AMD EPYC).", "r²SCAN+rVV10 single point of a capacitor with spin in VASP, 2 runs (113 to 114 atoms): 1,820 to 3,590 s each on 32 vCPUs (AMD EPYC, Intel Xeon).", "TASK single point of a capacitor in VASP (114 atoms): 727 s on 32 vCPUs (Intel Xeon).", "r²SCAN+rVV10 band edges and Berry phase of a crystal that repeats the film's middle in VASP (12 atoms): 73 s on 32 vCPUs (AMD EPYC)."]}